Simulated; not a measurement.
{"title": "Diffusion of Br through Pd, as an interstitial", "series": ["Br in elemental metals, between the sites", "Light impurities in Pd, between the sites"], "method": "Plane-wave PAW DFT in VASP 6.6.1, in a neutral periodic cell of the ideal crystal, of fixed size, with no spin–orbit coupling. The supercells have no spin, though PBEsol tested the guest's main structures for a moment. The learned potentials PET-OMat-S 1.0 and PET-MAD-S 1.6 proposed structures and shaped the optimiser's steps, and give none of the values. r²SCAN relaxed them with quicker settings: a coarse 2×2×2 k-mesh, a smearing of 0.2 eV, a cutoff of 400 eV, and softer PAW datasets, some with fewer semicore shells. Those also gave the guest's force constants, by central differences with the host held still. Its final energies are single points at 500 eV, with the recommended or harder datasets, on a 5×5×5 mesh in the coarse mesh's density (Harris's energy), extrapolated from a smearing of 0.1 eV to none. For those each structure was given any symmetry that it had within 0.1 Å, and stretched to those datasets' lattice, which was relaxed at 800 eV. r²SCAN+rVV10, PBEsol and RPBE gave single points at those structures on the coarse mesh, stretched to each one's own lattice (for r²SCAN+rVV10 only to first order, by the pressure), and take r²SCAN's correction for the mesh and its force constants. Each relaxed its own gases and elements.", "search": "Between them the potentials found 7 forms and tried 31 paths. r²SCAN's runs on those that could matter numbered 5 for single points, 1 for relaxations and 4 for searches for saddles. Each new saddle that converged was followed down to its ends. Twenty random cases were searched again, harder and from another seed but with the same potentials. They gave no path that was over 0.02 eV (1%) lower. The guest may push out a host atom that stays near, but the crystal has no other defect. In a real film, grain boundaries are often much faster than the lattice.", "definitions": "A migration barrier is the highest saddle of the lowest path found on which the guest can travel without end in those directions, over its lowest form. Directions are on the conventional cell's three axes. The diffusivity is a lone interstitial's, from harmonic transition-state theory for each hop found, summed over the crystal's network of them. It counts only the guest's own vibrations, and leaves out the host's, tunnelling, recrossing, expansion, melting and changes of phase. The theory fails where a barrier is under a few kT, and an error of 0.1 eV is 0.75 decades at 400 °C. The activation energy and D₀ are those of the tangent to ln D against 1/kT. The permeability is the interstitials' steady flux times a film's thickness, with 1 bar of each named gas on one side and no guest on the other. It assumes a dilute solution, surfaces in equilibrium with the gases, and that no compound of the guest forms, so under a reactive gas it's only a coefficient, to be scaled down to the guest's real activity. A relaxation volume is the defect's swelling of the crystal at a fixed shape: the rise in the cell's pressure times its volume, over the bulk modulus for an even scaling of the perfect crystal. A free crystal's can differ much where the crystal is anisotropic or its atoms shift under pressure, and a small one even in sign. The strain energy is roughly what the even swelling would release, and hasn't been taken off.", "known_errors": "We found no sound measurement for this sort of guest and host, so these values are unchecked. In tests, a still finer mesh moved barriers by up to 0.04 eV (3%) in eight cases, harder datasets at 600 eV by up to 0.01 eV (1%) in six, and a self-consistent density by as much in five. The fine mesh's own correction can be 0.2 eV (about 10%), so the path that the coarse one chose may not be quite the lowest. The cell's size wasn't tested. Relaxation volumes come from the coarse mesh, and were up to 12% off for five interstitials, and probably about 20% for copper's vacancy, though one doubtful test gave 50%. A hop that seemed to lie well under the highest had only one single point, which can miss its top.", "doubts": ["With spin, r²SCAN makes this crystal ferromagnetic, though PBEsol doesn't. These runs leave that out.", "Some of these results are doubtful; see the notes after them."], "host": {"name": "Pd", "structure": "face-centred cubic", "space_group": "Fm-3m (225)", "r²SCAN lattice constants, Å": [3.915, 3.915, 3.915], "r²SCAN bulk modulus, under a uniform stretch with no relaxation, GPa": 184, "supercell": "108 sites, about 12 Å or more from their images"}, "traps": "In r²SCAN, a vacancy binds this guest by 3.96 eV. With vacancies in equilibrium, r²SCAN has only about 10^-23 of the guests as interstitials at 400 °C. So a measured diffusivity would be that much lower, unless the guest moves faster with vacancies, which wasn't calculated. Such traps lower the effective diffusivity, but not the steady permeation by interstitials.", "values": {"migration barrier in all three dimensions, eV": {"static": {"r²SCAN": 0.43, "r²SCAN+rVV10": 0.46, "PBEsol": 0.56, "RPBE": 0.38}, "with zero-point energies": {"r²SCAN": 0.41, "r²SCAN+rVV10": 0.44, "PBEsol": 0.55, "RPBE": 0.37}}, "agreement": "r²SCAN, r²SCAN+rVV10, PBEsol and RPBE put the lowest static barrier from 0.38 to 0.56 eV, a spread of 42% of r²SCAN's value. Only r²SCAN is at its own minimum and saddle, which may explain part of that.", "diffusivity": {"log₁₀ D, with D in m²/s": {"100 °C": {"r²SCAN": -11.6, "r²SCAN+rVV10": -12.0, "PBEsol": -13.7, "RPBE": -11.2}, "400 °C": {"r²SCAN": -9.0, "r²SCAN+rVV10": -9.2, "PBEsol": -10.2, "RPBE": -8.8}, "800 °C": {"r²SCAN": -7.8, "r²SCAN+rVV10": -7.9, "PBEsol": -8.6, "RPBE": -7.7}}, "activation energy at 400 °C, eV": {"r²SCAN": 0.43, "r²SCAN+rVV10": 0.46, "PBEsol": 0.59, "RPBE": 0.4}, "log₁₀ D₀ at 400 °C, with D₀ in m²/s": {"r²SCAN": -5.8, "r²SCAN+rVV10": -5.8, "PBEsol": -5.8, "RPBE": -5.8}}, "log₁₀ of the permeability, in atoms m⁻¹ s⁻¹": {"under Br₂": {"100 °C": {"r²SCAN": -41.4, "r²SCAN+rVV10": -41.4, "PBEsol": -47.1, "RPBE": -42.3}, "400 °C": {"r²SCAN": -14.9, "r²SCAN+rVV10": -14.9, "PBEsol": -18.1, "RPBE": -15.4}, "800 °C": {"r²SCAN": -2.6, "r²SCAN+rVV10": -2.6, "PBEsol": -4.6, "RPBE": -2.9}}, "under HBr and H₂": {"100 °C": {"r²SCAN": -49.1, "r²SCAN+rVV10": -49.0, "PBEsol": -54.6, "RPBE": -49.1}, "400 °C": {"r²SCAN": -19.4, "r²SCAN+rVV10": -19.3, "PBEsol": -22.5, "RPBE": -19.4}, "800 °C": {"r²SCAN": -5.6, "r²SCAN+rVV10": -5.5, "PBEsol": -7.5, "RPBE": -5.6}}}}, "the lowest form, in r²SCAN": {"form": "The guest lies 1.96 Å from the nearest site, which is one of Pd.", "guest's nearest atoms' distances, Å": {"Pd": [2.31, 2.31, 2.31, 2.31, 2.31, 2.31]}, "guest's Bader charge, e": 0.08, "guest's Bader volume, Å³": 13.3, "quanta of the guest's vibrations, meV": [29, 29, 29], "relaxation volume, Å³": 30.0, "strain energy of the fixed cell, eV": 0.32, "atoms around the guest (x y z from it, Å)": "Pd 0.00 0.00 -2.31; Pd 0.00 0.00 2.31; Pd -2.31 0.00 0.00; Pd 2.31 0.00 0.00; Pd 0.00 -2.31 0.00; Pd 0.00 2.31 0.00; Pd -1.98 -1.98 -1.98; Pd -1.98 1.98 -1.98; Pd 1.98 -1.98 -1.98; Pd 1.98 1.98 -1.98; Pd -1.98 -1.98 1.98; Pd -1.98 1.98 1.98; Pd 1.98 -1.98 1.98; Pd 1.98 1.98 1.98"}, "the highest saddle for travel in all three dimensions, in r²SCAN": {"on a hop in which": "the guest moves 2.77 Å", "form": "The guest lies 1.38 Å from the nearest site, which is one of Pd. Sites with no atom of their own within 0.7 Å: Pd (1.4 Å from the guest), Pd (1.4 Å from the guest). An atom of Pd (2.2 Å from the guest) lies off the sites, or shares one. An atom of Pd (2.2 Å from the guest) lies off the sites, or shares one.", "guest's nearest atoms' distances, Å": {"Pd": [2.22, 2.22, 2.48, 2.48, 2.48, 2.48]}, "guest's Bader charge, e": -0.02, "guest's Bader volume, Å³": 14.2, "quanta of the guest's vibrations across the path, meV": [18, 41], "relaxation volume, Å³": 32.2, "strain energy of the fixed cell, eV": 0.37, "atoms around the guest (x y z from it, Å)": "Pd 1.57 -1.57 0.00; Pd -1.57 1.57 0.00; Pd 1.03 1.03 -2.00; Pd -1.03 -1.03 -2.00; Pd 1.03 1.03 2.00; Pd -1.03 -1.03 2.00; Pd -3.00 -0.98 0.00; Pd 3.00 0.98 0.00; Pd 0.98 3.00 0.00; Pd -0.98 -3.00 0.00"}, "path": {"about": "These hops can be repeated without end, with any steps between forms that differ by under 0.35 Å, which are taken to have no barrier and aren't listed. Energies here are r²SCAN's with the quicker settings, which can be 0.1 eV or more off, over form A, which is the lowest. A form with no energy wasn't fully relaxed in DFT, and its shape may be a learned potential's.", "forms": {"A": {"energy, eV": 0.0, "form": "The guest lies 1.96 Å from the nearest site, which is one of Pd.", "guest's nearest atoms' distances, Å": {"Pd": [2.31, 2.31, 2.31, 2.31, 2.31, 2.31]}}}, "hops": [{"from": "A", "to": "A", "in which": "the guest moves 2.77 Å", "top, eV": 0.55}]}, "notes_on_the_results": {"doubts": ["The fixed cell holds 0.32 eV of strain with the lowest interstitial, and in a larger one its energy would probably be lower by half of that or more.", "The fixed cell holds 0.37 eV of strain with the highest saddle, and in a larger one its energy would probably be lower by half of that or more.", "With the quicker settings, which chose the path, r²SCAN's barrier was 0.55 eV."]}, "run_times": ["a perfect crystal, relaxed in r²SCAN in VASP, 3 runs (1 atoms): 55 to 82 s each on 32 vCPUs (AMD EPYC).", "a perfect crystal, relaxed in PBEsol in VASP, 2 runs (1 atoms): 44 to 87 s each on 32 vCPUs (AMD EPYC).", "a perfect crystal, relaxed in RPBE in VASP, 2 runs (1 atoms): 51 to 67 s each on 32 vCPUs (AMD EPYC).", "a perfect crystal, relaxed in r²SCAN+rVV10 in VASP, 2 runs (1 atoms): 38 to 64 s each on 32 vCPUs (AMD EPYC).", "a reference gas, relaxed in r²SCAN in VASP, with its vibrations, 3 runs (2 atoms): 171 to 225 s each on 16 vCPUs (AMD EPYC).", "a reference gas, relaxed in PBEsol in VASP, with its vibrations, 3 runs (2 atoms): 78 to 195 s each on 16 vCPUs (AMD EPYC).", "a reference gas, relaxed in RPBE in VASP, with its vibrations, 3 runs (2 atoms): 80 to 177 s each on 16 vCPUs (AMD EPYC).", "a reference gas, relaxed in r²SCAN+rVV10 in VASP, with its vibrations, 3 runs (2 atoms): 389 to 766 s each on 16 vCPUs (AMD EPYC).", "single points in r²SCAN and r²SCAN+rVV10 in VASP, with Bader charges by critic2, and r²SCAN's levels on the fine mesh, 4 runs (108 to 109 atoms): 2,561 to 7,544 s each on 32 vCPUs (AMD EPYC, Intel Xeon).", "a PBEsol single point in VASP, on the coarse mesh, 4 runs (108 to 109 atoms): 579 to 2,034 s each on 16 vCPUs (AMD EPYC, Intel Xeon).", "a RPBE single point in VASP, on the coarse mesh, 4 runs (108 to 109 atoms): 672 to 1,369 s each on 16 vCPUs (AMD EPYC, Intel Xeon).", "a search for forms and paths with the learned potential PET-OMat-S 1.0, which only proposes structures (109 atoms): 229 s on 8 vCPUs (AMD EPYC).", "a search for forms and paths with the learned potential PET-MAD-S 1.6, which only proposes structures (109 atoms): 534 s on 8 vCPUs (Intel Xeon).", "the choice of the next runs, with any further paths from the learned potential PET-OMat-S 1.0, 6 runs: 2 to 4 s each on 4 vCPUs (AMD EPYC, Intel Xeon).", "a r²SCAN single point in VASP, to screen a proposed structure, 5 runs (109 atoms): 858 to 1,279 s each on 16 vCPUs (AMD EPYC, Intel Xeon).", "a r²SCAN relaxation in VASP, with the guest's force constants (109 atoms): 3,503 s on 32 vCPUs (AMD EPYC).", "a r²SCAN search for a saddle in VASP, with the guest's force constants and a descent to its ends, 3 runs (109 atoms): 5,415 to 7,681 s each on 32 vCPUs (AMD EPYC).", "a r²SCAN search for a saddle in VASP, from an elastic band, with the guest's force constants and a descent to its ends (109 atoms): 24,539 s on 32 vCPUs (AMD EPYC).", "PBEsol single points in VASP, with and without spin, 2 runs (109 atoms): 2,308 to 2,609 s each on 16 vCPUs (AMD EPYC)."]}